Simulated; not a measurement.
{"property": "migration barrier, by several methods", "host": "CsF", "host_structure": "rock-salt", "defect": "vacancy of Cs", "charge": -1, "unpaired_electrons": 0, "definition": "One hop of an atom of Cs into the fully charged vacancy, over the shortest distance between two sites of that element (in r²SCAN's perfect crystal, 4.25 Å), counted from the lower of its two ends. It had one elastic band, and no other path or form was sought, so it needn't be the barrier to long-range diffusion. That charge needn't be the stable one.", "in_every_method": "The structures are r²SCAN's, in fixed supercells on the host's r²SCAN lattice, and the other methods' values are at those. A method shares the doubts of those that it builds on. There is no zero-point, thermal or spin–orbit term, and the two functionals have no added dispersion term. The supercells have no spin polarisation. A charged cell has a uniform background, and no correction, which would nearly cancel in a barrier.", "check_against_measurements": "The measured barriers were in cubic halides, LiH, MgO and SrTiO₃, and all but one were under 1 eV, so they say little of other oxides, nitrides or higher charges, whose errors may be several times as large.", "methods": [{"method": "r²SCAN", "program": "dft", "how": "Plane-wave PAW DFT at 520 eV, in 216 sites. The structures were relaxed with Γ alone, and the value is from single points with one mean-value k-point.", "known_error": "It missed 18 measured barriers of vacancies in simple salts and oxides by 0.10 eV on average (at worst 0.34 too low).", "barrier_eV": 0.67, "energies_of_the_band's_images_as_relaxed_eV": [0.0, 0.11, 0.46, 0.67, 0.46, 0.11, 0.0]}, {"method": "HSE06", "program": "dft", "how": "r²SCAN's value, plus the change from r²SCAN to HSE06 in self-consistent single points, in 64 sites at 520 eV with one mean-value k-point.", "known_error": "It missed 18 measured barriers of vacancies in simple salts and oxides by 0.12 eV on average (at worst 0.38 too low).", "barrier_eV": 0.65}, {"method": "RPA+ on r²SCAN's orbitals", "program": "dft", "how": "r²SCAN's value, plus the change from r²SCAN to exact exchange with random-phase correlation and a local short-range correction, evaluated once on r²SCAN's orbitals. That is for the whole cell of 64 sites at 500 eV, without the cores' correlation, at the one k-point (½, ½, 0).", "known_error": "It missed 18 measured barriers of vacancies in simple salts and oxides by 0.09 eV on average (at worst 0.33 too low). Another k-point moved its change by up to 0.24 eV in a test with a small gap, and by 0.03 or less in four others.", "barrier_eV": 0.72, "each_run_with_its_scf": ["14.6 minutes on 32 vCPUs, with 16 GiB", "12.7 minutes on 32 vCPUs, with 16 GiB"]}, {"method": "RPA+ on HSE06's orbitals", "program": "dft", "how": "HSE06's value, plus the change from HSE06 to exact exchange with random-phase correlation and a local short-range correction, evaluated once on HSE06's orbitals. That is for the whole cell of 64 sites at 500 eV, without the cores' correlation, at the one k-point (½, ½, 0).", "known_error": "It missed 18 measured barriers of vacancies in simple salts and oxides by 0.09 eV on average (at worst 0.34 too low). Other k-points moved its change by up to 0.05 eV in five hops in Si and Ge.", "barrier_eV": 0.72, "each_run_with_its_scf": ["15.1 minutes on 32 vCPUs, with 22 GiB", "15.5 minutes on 32 vCPUs, with 22 GiB"]}, {"method": "CCSD(T) embedded in RPA+", "program": "dft", "how": "The value in RPA+ on HSE06's orbitals, plus the change when coupled cluster with singles, doubles and perturbative triples replaces it for 64 electrons on and around 1 Cs and 7 F, in the same cell and at the same k-point. It keeps about 8 to 11 virtual natural orbitals for each occupied one, with an MP2 correction for more. The rest of the crystal stays in RPA+.", "known_error": "It missed 18 measured barriers of vacancies in simple salts and oxides by 0.09 eV on average (at worst 0.34 too low). A larger region or more virtual orbitals moved it by up to 0.03 eV in five simple closed-shell hops.", "barrier_eV": 0.72, "each_run_with_its_scf_and_rpa": ["46.1 minutes on 32 vCPUs, with 40 GiB", "62.6 minutes on 32 vCPUs, with 40 GiB"]}], "warnings_in_those_runs": {"correlation_precision": "With these settings, the correlated method runs partly below double precision."}, "structures": {"about": "r²SCAN's places in the smaller cell, in Å, of the atoms near the change, at the minimum and then at the saddle, where like atoms are paired by nearness. A star marks CCSD(T)'s region.", "unit_cell_ang": [[6.013, 0.0, 0.0], [0.0, 6.013, 0.0], [0.0, 0.0, 6.013]], "supercell_ang": [[12.025, 0.0, 0.0], [0.0, 12.025, 0.0], [0.0, 0.0, 12.025]], "atoms": ["Cs* 0.00 0.00 0.00 → -1.43 0.25 1.43", "F* 0.25 0.00 2.93 → 0.47 0.00 3.32", "F* -2.93 0.00 -0.25 → -3.32 0.00 -0.47", "F* 0.08 3.01 -0.08 → -0.14 2.96 0.14", "F* 0.08 -3.01 -0.08 → -0.06 -3.11 0.06", "F* 3.08 0.00 -0.10 → 3.09 0.00 -0.04", "F* 0.10 0.00 -3.08 → 0.04 0.00 -3.09", "F* -2.93 3.18 2.93 → -2.72 2.96 2.72"]}, "run_times": ["r²SCAN relaxation of the crystal, in the DFT code (8 atoms): 16 s on 16 vCPUs (AMD EPYC).", "r²SCAN relaxation, in the DFT code, 4 runs (63 to 215 atoms): 14 to 98 s each on 16 vCPUs (AMD EPYC).", "r²SCAN elastic band, in the DFT code, 2 runs (63 to 215 atoms): 61 to 226 s each on 32 vCPUs (AMD EPYC).", "r²SCAN single point, in the DFT code, 4 runs (63 to 215 atoms): 9 to 91 s each on 16 vCPUs (AMD EPYC).", "HSE06 single point, in the DFT code, 2 runs (63 atoms): 51 to 56 s each on 16 vCPUs (AMD EPYC).", "RPA+ single point on r²SCAN's orbitals, in the DFT code, 2 runs (63 atoms): 765 to 876 s each on 32 vCPUs (AMD EPYC).", "RPA+ single point on HSE06's orbitals, in the DFT code, 2 runs (63 atoms): 906 to 933 s each on 32 vCPUs (AMD EPYC).", "CCSD(T) within RPA+ single point on HSE06's orbitals, in the DFT code, 2 runs (63 atoms): 2,767 to 3,758 s each on 32 vCPUs (AMD EPYC)."]}